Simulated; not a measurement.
{"capacitor": "A film of polar (Pca2₁) Hf₀.₅Zr₀.₅O₂ (001), 8 cation planes thick, at the polar bulk's lattice, between Ta-ended TaN(111) electrodes, polarised upwards, with one O vacancy in the outermost layer at the bottom face", "model": "It's a periodic stack at 0 K, which starts as one domain with abrupt, coherent interfaces, though the search may move their outermost anions. One slab of the electrode joins the film's top to the next image's bottom, which shorts the capacitor. The cell's area is 79.2 Å², each plane has 6 of the film's cations, and the electrodes are strained onto it. The alloy is one ordered arrangement, with the same composition in every layer, so its gap can differ from a random alloy's. Unless a change is named, the film starts stoichiometric, with each face ending in half of a plane of O, one for each outermost cation. Polarisation is counted from the cubic fluorite's, with every O kept between its two planes of cations.", "method": "Plane-wave PAW DFT in VASP 6.6.1 at 520 eV, with 2 irreducible k-points, Gaussian smearing of 0.15 eV and no spin. For each face the learned potential PET-MAD proposed structures, from a basin-hopping search of the registry and the outermost atoms' places, at one orientation of the electrode. Where it found several low ones, they were ranked by three DFT steps each, in a film of 6 cation planes whose middle was held as in the bulk. The whole stack's atoms and its third cell vector were then relaxed in r²SCAN+rVV10, with PET-MAD proposing the steps. Every other method is a single point on that structure. In that relaxed stack PET-MAD tried 18 anions to take. After three DFT steps its best starts had 0.01 eV, 0.15 eV, 0.00 eV (from the unrelaxed site), 0.15 eV and 0.10 eV over the one that was relaxed in r²SCAN+rVV10, as a neutral cell. The defect repeats every 79 Å² (1.3×10¹⁴ cm⁻²), with its nearest image 5.2 Å away. A defect can trade electrons with the electrodes, and a charged one is then a sheet of charge, which can cost more than a dilute one would. The O goes to O₂ at 0 K, with no zero-point energy or correction of the molecule's binding. Where atoms took each other's sites, the defect is given where it ended. The emptied site is carried with the cation planes beside it. The bands' shifts are those of the electrostatic potential at the cations. A barrier is the distance from the Fermi level to the film's band edge, extrapolated to its outermost cations along the straight line of the electrostatic potential at its middle's atoms, whose slope is the field. In a polar (001) fluorite that line is fitted with a tail from each face, which falls to 31% a plane, so its field is the one that the middle would have without the faces' distortions. r²SCAN+rVV10's edges are those of a crystal that repeats the film's middle, on a Γ-centred mesh and without spin–orbit coupling. A layer's offset is null where it lacks a fifth or more of the bulk's anions. The outermost layer has the O on both sides of the outermost cations.", "known_errors": "These energies have no measured values to be checked against. Faces of nearly the same energy can have very different barriers, and the search can miss a lower one. Between HfO₂, Hf₀.₅Zr₀.₅O₂ and ZrO₂ on one electrode, beyond the usual shift between those films, 30% of the barriers differed by over 0.25 eV (14% of their mean), and the worst by 2.5 eV, which can reverse the change on switching. So such a difference may come from the face that was found, and not from the film or electrode.", "numerical_checks": "The relaxation took 17 DFT points, and left a largest force of 0.029 eV/Å. A single point with spin kept some moments, but changed the energy by under 0.005 eV a cell, which is too little to tell whether the stack is magnetic.", "doubts": ["Some of these results are doubtful; see the notes after them."], "the_film's_bulk": {"lattice": "stress-free", "atoms_in_its_cell": 12, "that_cell's_r²SCAN+rVV10_edges_A": [5.245, 5.035, 5.057], "angles_deg": [90.0, 90.0, 90.0], "gaps_eV": {"r²SCAN+rVV10": 4.59, "PBEsol": 4.03, "LDA": 3.97, "RPBE": 4.14, "TASK": 5.33, "HSE06": 5.75}, "the_polar_phase's_r²SCAN+rVV10_polarisation_across_the_film_uC_per_cm2": 54.7, "its_PBEsol_optical_permittivity": 5.22}, "the_electrodes": {"crystal": "rock-salt TaN", "face": "Ta-ended TaN(111)", "r²SCAN+rVV10_bulk_a_b_c_A": [4.387, 4.387, 4.387], "principal_strains_to_fit_the_film_percent": [-2.4, -2.6], "atomic_planes": 7, "atoms_in_its_first_plane": {"Ta": 10}}, "energy_to_make_it_eV": {"r²SCAN+rVV10": 5.1, "PBEsol": 4.7, "LDA": 5.19, "RPBE": 4.15, "the_methods_agree_in_sign": "yes", "PBEsol_on_a_finer_k-mesh": 4.71, "r²SCAN+rVV10_with_spin": 5.12}, "without_the_defect": {"outcome": "It stays polar, with 112% of the bulk's polarisation across its middle.", "r²SCAN+rVV10_barriers_at_the_bottom_and_top_eV": {"for_electrons": [1.02, 1.85], "for_holes": [3.61, 2.78]}, "r²SCAN+rVV10_upward_field_MV_per_cm": 4.7}, "r²SCAN+rVV10_surroundings": {"the_emptied_site": {"height_above_the_bottom_cation_plane_A": -1.52, "its_nearest_atoms_before_A": "Ta 2.12; Ta 2.20; Ta 2.22; Zr 2.23; N 2.63; O 2.65; Hf 2.83; O 2.87"}, "electrons_that_the_electrode's_own_atoms_gain_at_the_bottom_and_top_by_Bader": [1.04, -0.01], "cation_planes_from_the_bottom": {"height_A": [0.0, 2.48, 5.01, 7.53, 10.05, 12.57, 15.07, 17.58], "cations'_offset_above_their_layer's_anions_A": [null, 0.31, 0.32, 0.33, 0.33, 0.33, 0.33, null], "that_offset_in_the_bulk_A": [0.29, 0.29, 0.29, 0.29, 0.29, 0.29, 0.29, 0.29], "states_at_the_Fermi_level_per_eV_and_cation": [0.18, 0.0063, 0.00073, 8.1e-05, 6.2e-05, 0.00078, 0.0089, 0.2], "cations'_mean_Bader_charge_e": [2.29, 2.66, 2.67, 2.67, 2.67, 2.67, 2.66, 2.15], "that_offset_without_the_defect_A": [null, 0.31, 0.32, 0.32, 0.32, 0.33, 0.32, null], "the_defect's_shift_of_the_bands_against_the_Fermi_level_eV": [0.04, -0.11, -0.1, -0.09, -0.08, -0.06, -0.04, 0.0]}}, "r²SCAN+rVV10_structure": {"formula": "O95Hf24Zr24Ta40N30", "cell_A": [[5.245, 0.0, 0.0], [0.005, 15.105, 0.0], [1.745, 2.139, 31.009]], "only_these_atoms_are_printed": "those within 4.5 Å of the defect", "atoms_x_y_z_A": "Ta 0.62 11.87 -5.59; Ta 3.54 13.31 -5.57; N 1.63 13.31 -4.22; N 1.61 10.33 -4.20; N 4.23 14.93 -4.14; N 4.24 8.86 -4.12; N 4.24 11.81 -4.07; Ta 0.76 8.81 -2.82; Ta 0.76 14.88 -2.81; Ta 3.35 13.40 -2.80; Ta 3.35 1.33 -2.77; Ta 0.78 11.83 -2.76; Ta 3.36 10.34 -2.73; O 1.58 10.23 -1.46; O 4.21 8.78 -1.42; Zr 2.56 12.97 -0.06; Hf 5.18 0.28 -0.04; Hf 5.15 10.37 -0.03; O 3.45 1.25 0.66; O 3.46 11.28 0.67; O 0.81 11.98 0.68; O 1.45 14.42 1.07; O 4.10 13.95 1.07; O 4.14 8.95 1.20; Hf 0.25 13.02 2.43"}, "notes_on_the_results": {"doubts": ["In this stack, the bottom electrode's plane 1, counted from the film, slid over the next by 1.7 Å, out of its crystal's stacking.", "In the capacitor that it's compared with, the bottom electrode's plane 1, counted from the film, slid over the next by 1.7 Å, out of its crystal's stacking.", "Atoms of the film over 6 Å from the defect moved by up to 0.8 Å, so the energy includes a change in the film itself.", "At one face or both, the electrode's atoms moved by a median of up to 0.8 Å against the film, so the energy includes its sliding or rearranging."]}, "run_times": ["r²SCAN+rVV10 relaxation of the film's bulk crystal in VASP (12 atoms): 974 s on 32 vCPUs (AMD EPYC).", "r²SCAN+rVV10, PBEsol, LDA, RPBE, TASK band edges of the film's bulk crystal in VASP (12 atoms): 110 s on 32 vCPUs (AMD EPYC).", "HSE06 band edges of the film's bulk crystal in VASP (12 atoms): 2,856 s on 32 vCPUs (AMD EPYC).", "r²SCAN+rVV10 Berry phases and PBEsol optical permittivity of the film's bulk crystal in VASP (12 atoms): 1,084 s on 32 vCPUs (AMD EPYC).", "r²SCAN+rVV10 relaxation of an electrode's bulk crystal in VASP (8 atoms): 528 s on 16 vCPUs (AMD EPYC).", "r²SCAN+rVV10 relaxation and single points of a molecule in VASP (2 atoms): 313 s on 16 vCPUs (AMD EPYC).", "search for an interface's structure with the learned potential PET-MAD, 2 runs (142 atoms): 635 to 644 s each on 32 vCPUs (AMD EPYC, Intel Xeon).", "first relaxation of a capacitor with the learned potential PET-MAD, 7 runs (178 to 214 atoms): 24 to 48 s each on 8 vCPUs (AMD EPYC, Intel Xeon).", "r²SCAN+rVV10 relaxation of a capacitor in VASP, with steps from PET-MAD, 15 runs (178 to 214 atoms): 2,374 to 6,741 s each on 32 vCPUs (AMD EPYC, Intel Xeon).", "search for a defect's site with the learned potential PET-MAD, 2 runs (214 atoms): 80 to 100 s each on 32 vCPUs (AMD EPYC, Intel Xeon).", "r²SCAN+rVV10 single point of a capacitor in VASP, with Bader charges by critic2, 2 runs (213 to 214 atoms): 1,119 to 1,975 s each on 32 vCPUs (AMD EPYC, Intel Xeon).", "PBEsol, LDA, RPBE single points of a capacitor in VASP, 2 runs (213 to 214 atoms): 1,859 to 2,938 s each on 32 vCPUs (AMD EPYC, Intel Xeon).", "PBEsol single point of a capacitor in VASP, 2 runs (213 to 214 atoms): 2,198 to 2,374 s each on 32 vCPUs (AMD EPYC).", "r²SCAN+rVV10 single point of a capacitor with spin in VASP, 2 runs (213 to 214 atoms): 3,561 to 5,635 s each on 32 vCPUs (AMD EPYC).", "TASK single point of a capacitor in VASP (214 atoms): 1,673 s on 32 vCPUs (AMD EPYC).", "r²SCAN+rVV10 band edges and Berry phase of a crystal that repeats the film's middle in VASP (12 atoms): 333 s on 32 vCPUs (AMD EPYC)."]}